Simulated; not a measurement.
{"property": "local vibrational modes of a defect", "host": "hafnon, HfSiO₄", "formula": "HfSiO4", "defect": "Si on a site of Hf paired with a vacancy of O", "symbol": "Si_Hf–v_O", "charge": "+2", "space_group_of_the_host": "I4_1/amd", "series": ["Local modes of Si on a site of Hf paired with another defect, in hafnon, HfSiO₄", "Local modes of Si_Hf–v_O in hafnon, HfSiO₄, by charge", "Local modes of Si_Hf–v_O(+2) across hosts"], "method": "Every value is calculated by DFT, and not measured, in the plane-wave PAW program VASP 6.6.1, and is in the meta-GGA r²SCAN unless it's under another method's name. The cell has 180 sites, on the lattice of r²SCAN in our DFT code, with one mean-value k-point, a cutoff of 500 eV and the PAW files Hf_sv_GW, O_GW_new and Si. Its charge has a uniform background, and its forces no correction for that. Each run began with a rough one in PBEsol, from neutral atoms, whose mismatch in charge can set off a BRMIX warning there. The form and spin that it starts from were the lowest at this charge in HSE06, in a search of many sites, shapes and spins in our DFT code, on an earlier build, in which this charge is stable for some Fermi levels. That leaves out states whose carrier spreads into the host's bands. Such a search misses a lower form in about 4% of cases. r²SCAN relaxed that start, and moved the light atom (Si#1) by ±0.02 Å along three axes. The other force constants began as the perfect supercell's in r²SCAN, with guessed springs for new bonds. Those that a local mode needs were then calculated, by further moves along it, until at least 95% of it lay along calculated moves. That analysis is by our own code. To compare methods, r²SCAN, the screened hybrid HSE06 and the GGAs PBEsol and RPBE were each set to relax the defect in a cell of 96 sites with one k-point, and to move it there along the highest of those modes, up to three (only the highest of a degenerate set), allowing for a small change in their shape. All keep that one lattice. Each method's own would change its values. There is no dispersion term, spin–orbit coupling, temperature or zero-point expansion of the lattice.", "lab_check": "For modes of heavier atoms, r²SCAN passed a check against 45 measured lines in semiconductors, with none in an oxide. It found no mode for one. Its harmonic values of the rest were 2.0% off on average and 9% at worst, and its changes between defects in one host were 8% off, with the right sign in 269 of the 270 that were over 3%. HSE06 was about 2% off, and PBEsol and RPBE 3 to 4% too low. Over both H and heavier atoms, 45 isotope shifts were 4.6% off. Most of the measured lines were read in abstracts, reviews and tables, and no mode in a gap of the host's bands was among them.", "known_error": "Most defects' modes in such crystals differ by under 3% between this cell and a smaller one. But among those for which the smaller was given up, as here, they differed by up to 15%, and no cell larger than this one was tried. Harder PAW files at 950 eV changed 115 defects' modes by 0.5% on average and 7% at most. Moving every atom changed three defects' by at most 0.2%. A mode near a band's edge can count as local in one cell and not in another, and one can be missed if it's weakly localised, above all in a gap, or if it lies mostly on a displaced neighbour. Under 1,000 cm⁻¹ HSE06's values, which come from its forces, are now and then rough. ", "definitions": "A local mode here lies outside the perfect crystal's phonon bands (over 1% above their top, or in a gap and 2.5% clear of them), and has at least 30% of its kinetic energy on the light atoms and their neighbours. The defect's other atoms may have modes of their own, which are given apart, and only where they were calculated and lie over 2% above the bands. The point group is that of the atoms within about 3 Å of the defect, to 0.05 Å. Modes that it makes degenerate are given as one, at their mean, since the cell's shape and its k-points can split them, and can lower the point group too. Wavenumbers are harmonic unless they're called anharmonic, and are for each element's commonest isotope. Whether a mode shows in infrared absorption or Raman scattering isn't calculated. A light atom's force constants and own wavenumbers are with every other atom held, along its three principal axes, and aren't lines of a spectrum. Its quartiles are those of the wavenumbers among which its kinetic energy along that axis is shared once all atoms move. Inside the host's bands these are rough, since they rest mostly on the perfect crystal's force constants, and are no sharp lines. A small v is a vacancy.", "notes": ["A smaller cell, of 96 sites, was tried first and given up. A light atom's bond came out 4.1% off the search's.", "HSE06 has no value for a mode that may mix strongly with others in that method, or that it found unstable."], "structure_in_r²SCAN": {"shape": "One Si lies 0.38 Å from an 8-fold site of Hf, with 6 O at 1.83 to 1.89 Å and 1 Si at 2.65 Å. A 3-fold site of O is empty, 2.59 Å from the Si. Of the host's other atoms, these have drawn together: Si–O from 3.30 to 1.76 Å. Of the host's other atoms, these have drawn apart: O–Hf from 2.26 to 3.03 Å.", "point_group": "Cs", "atoms_Å": {"Si#1": "0.000 0.000 0.000", "O#2": "-1.582 0.053 -0.920", "O#3": "1.584 0.056 -0.916", "O#4": "-0.002 -1.832 0.061", "O#5": "-0.002 1.885 -0.022", "O#6": "-1.159 0.028 1.488", "O#7": "1.158 0.033 1.489", "Si#8": "-0.001 0.019 2.653", "Si#9": "-0.004 -0.767 -3.964", "O#10": "-0.004 -1.865 -5.334", "Si#11": "-0.003 -3.119 1.109", "O#12": "-0.001 -1.196 3.704", "Si#13": "-2.949 -0.002 -1.856", "O#14": "-4.195 -0.015 -0.774", "Si#15": "-0.004 3.145 1.074", "Si#16": "2.950 0.008 -1.851"}, "largest_force_left_eV/Å": 0.009}, "electrons_in_r²SCAN": {"net_spin_μB": 0, "least_gap_within_one_spin_at_the_k_point_eV": 5.26, "energies_of_other_net_spins_above_it_unrelaxed_with_96_sites_eV": {"2 μB": 5.29}}, "top_of_the_host's_phonon_bands_in_r²SCAN": "1117 cm⁻¹, from the force constants of a perfect cell of 180 sites. Those lack the long-range field of the longest longitudinal optical waves, which may lie higher, or in a gap. Without that field a gap among the optical bands can also close, and a mode in it then isn't listed.", "local_modes": [{"r²SCAN_wavenumber_cm⁻¹": 848, "degeneracy": 1, "lies": "in the gap between the host's phonon bands, from 681 to 877 cm⁻¹", "motion": "It's mostly a motion of other atoms, with under a tenth of its kinetic energy on Si#1.", "shares_of_its_kinetic_energy": {"O#3": 0.17, "Si#16": 0.1, "O#4": 0.05, "O#2": 0.04, "O#14": 0.03, "O#7": 0.03, "Si#8": 0.03, "Si#11": 0.03, "O#6": 0.03, "Si#13": 0.02}, "moves_for_a_longest_of_1": {"Si#1": "-0.14 0.05 0.03", "O#2": "0.40 -0.03 0.25", "O#3": "0.82 -0.06 -0.57", "O#4": "-0.02 0.48 -0.30", "O#5": "-0.03 0.10 0.06", "O#6": "0.35 -0.03 0.22", "O#7": "0.37 -0.03 -0.23", "Si#8": "-0.33 0.00 0.01", "O#10": "0.02 -0.12 0.04", "Si#11": "-0.02 -0.31 0.08", "Si#13": "0.00 -0.01 -0.26", "O#14": "-0.34 -0.01 0.30", "Si#15": "-0.01 -0.18 0.07", "Si#16": "0.04 -0.10 0.58"}, "changes_of_bonds_with_those_moves": {"Si#1–O#3": 1.12, "Si#1–O#2": -0.58, "Si#1–O#4": -0.44, "Si#1–O#6": -0.15, "Si#1–O#7": 0.11}, "by_method_with_96_sites_cm⁻¹": {"r²SCAN": 825, "PBEsol": 809, "RPBE": 821, "r²SCAN on a shifted 2×2×2 k-mesh": 824}, "methods'_range_as_%_of_their_mean": 1.9}, {"r²SCAN_wavenumber_cm⁻¹": 837, "degeneracy": 1, "lies": "in the gap between the host's phonon bands, from 681 to 877 cm⁻¹", "motion": "It's mostly a motion of other atoms, with under a tenth of its kinetic energy on Si#1.", "shares_of_its_kinetic_energy": {"O#4": 0.24, "O#5": 0.16, "Si#11": 0.13, "Si#15": 0.08, "Si#16": 0.04, "Si#13": 0.03, "O#2": 0.03, "O#14": 0.03}, "moves_for_a_longest_of_1": {"Si#1": "-0.03 -0.10 0.04", "O#2": "0.28 0.13 0.16", "O#3": "-0.02 0.12 -0.01", "O#4": "0.00 -0.86 0.52", "O#5": "-0.01 -0.69 -0.43", "O#6": "0.15 0.07 0.06", "O#7": "0.03 0.07 -0.05", "Si#8": "-0.08 -0.01 -0.03", "Si#9": "0.00 -0.01 -0.05", "O#10": "0.01 0.07 0.00", "Si#11": "-0.01 0.53 -0.15", "Si#13": "-0.27 0.00 0.04", "O#14": "0.25 0.00 -0.20", "Si#15": "0.02 0.42 0.10", "Si#16": "0.24 0.01 0.20"}, "changes_of_bonds_with_those_moves": {"Si#1–O#2": -0.32, "Si#1–O#4": 0.77, "Si#1–O#5": -0.59}, "by_method_with_96_sites_cm⁻¹": {"r²SCAN": 836, "HSE06": 841, "PBEsol": 817, "RPBE": 830, "r²SCAN on a shifted 2×2×2 k-mesh": 836}, "methods'_range_as_%_of_their_mean": 2.9}, {"r²SCAN_wavenumber_cm⁻¹": 813, "degeneracy": 1, "lies": "in the gap between the host's phonon bands, from 681 to 877 cm⁻¹", "motion": "It's mostly a motion of other atoms, with under a tenth of its kinetic energy on Si#1.", "shares_of_its_kinetic_energy": {"Si#16": 0.15, "Si#13": 0.13, "O#2": 0.12, "O#3": 0.1, "O#14": 0.08, "Si#8": 0.06, "O#7": 0.05, "O#6": 0.04}, "moves_for_a_longest_of_1": {"O#2": "-0.85 -0.02 -0.53", "O#3": "-0.78 0.03 0.48", "O#4": "0.07 0.00 0.00", "O#5": "0.10 -0.06 -0.04", "O#6": "-0.54 0.01 -0.28", "O#7": "-0.55 0.00 0.28", "Si#8": "0.51 0.01 0.00", "O#10": "0.01 -0.05 0.01", "Si#13": "0.78 0.04 -0.05", "O#14": "-0.57 -0.01 0.55", "Si#16": "0.83 -0.01 0.14"}, "changes_of_bonds_with_those_moves": {"Si#1–O#3": -0.91, "Si#1–O#2": 1.01, "Si#1–O#6": 0.11, "Si#1–O#7": -0.12}, "by_method_with_96_sites_cm⁻¹": {"r²SCAN": 788, "HSE06": 790, "PBEsol": 773, "RPBE": 788, "r²SCAN on a shifted 2×2×2 k-mesh": 788}, "methods'_range_as_%_of_their_mean": 2.1}, {"r²SCAN_wavenumber_cm⁻¹": 786, "degeneracy": 1, "lies": "in the gap between the host's phonon bands, from 681 to 877 cm⁻¹", "motion": "It's mostly a motion of other atoms, with under a tenth of its kinetic energy on Si#1.", "shares_of_its_kinetic_energy": {"O#5": 0.3, "Si#15": 0.2, "O#2": 0.09, "O#3": 0.08, "Si#16": 0.07, "Si#13": 0.07, "O#4": 0.04, "Si#11": 0.03}, "moves_for_a_longest_of_1": {"Si#1": "0.00 0.08 0.00", "O#2": "0.43 -0.05 0.31", "O#3": "-0.42 -0.05 0.30", "O#4": "0.00 -0.32 0.19", "O#5": "0.00 0.84 0.55", "Si#8": "0.00 0.00 -0.08", "Si#11": "0.00 0.21 -0.08", "O#12": "0.00 0.07 -0.03", "Si#13": "-0.35 0.00 -0.07", "O#14": "0.16 0.00 -0.15", "Si#15": "-0.01 -0.57 -0.23", "Si#16": "0.36 -0.02 -0.05"}, "changes_of_bonds_with_those_moves": {"Si#1–O#3": -0.52, "Si#1–O#2": -0.53, "Si#1–O#4": 0.4, "Si#1–O#5": 0.75}}, {"r²SCAN_wavenumber_cm⁻¹": 700, "degeneracy": 1, "lies": "in the gap between the host's phonon bands, from 681 to 877 cm⁻¹, but so near them that the longest longitudinal optical waves, which the cell lacks, may reach it", "motion": "It's mostly a motion of other atoms, with under a tenth of its kinetic energy on Si#1.", "shares_of_its_kinetic_energy": {"Si#8": 0.25, "O#6": 0.14, "O#7": 0.14, "O#12": 0.1, "Si#1": 0.06, "O#4": 0.03, "O#5": 0.03}, "moves_for_a_longest_of_1": {"Si#1": "0.00 0.01 -0.50", "O#2": "-0.09 0.00 0.09", "O#3": "0.08 0.00 0.09", "O#4": "0.00 0.13 0.43", "O#5": "0.00 -0.14 0.41", "O#6": "0.87 -0.01 -0.50", "O#7": "-0.87 -0.01 -0.50", "Si#8": "0.00 0.01 0.99", "Si#9": "0.00 0.06 0.05", "O#10": "0.00 -0.07 -0.08", "Si#11": "0.00 0.04 -0.12", "O#12": "0.00 -0.83 -0.17", "Si#13": "0.09 0.00 0.10", "O#14": "-0.03 0.00 -0.09", "Si#15": "0.00 -0.03 -0.13", "Si#16": "-0.09 -0.01 0.10"}, "changes_of_bonds_with_those_moves": {"Si#1–O#3": -0.22, "Si#1–O#2": -0.22, "Si#1–O#5": -0.16, "Si#1–O#6": -0.53, "Si#1–O#7": -0.53, "Si#1–Si#8": 1.49}, "isotopes_in_r²SCAN": [{"change": "³⁰Si in place of ²⁸Si at Si#1", "wavenumber_cm⁻¹": 699, "shift_cm⁻¹": -1.4}]}], "light_atoms_in_r²SCAN": [{"atom": "Si#1", "neighbours_Å": {"O#3": 1.83, "O#2": 1.83, "O#4": 1.833, "O#5": 1.885, "O#6": 1.886, "O#7": 1.887, "Si#8": 2.653}, "principal_axes": [{"axis": "-0.01 -0.16 0.99", "force_constant_eV/Å²": 21.3, "own_wavenumber_cm⁻¹": 455, "quartiles_cm⁻¹": [280, 430, 520]}, {"axis": "1.00 0.02 0.01", "force_constant_eV/Å²": 17.6, "own_wavenumber_cm⁻¹": 414, "quartiles_cm⁻¹": [300, 390, 420]}, {"axis": "-0.02 0.99 0.16", "force_constant_eV/Å²": 17.1, "own_wavenumber_cm⁻¹": 408, "quartiles_cm⁻¹": [290, 410, 410]}]}], "bonds_by_method_with_96_sites_Å": {"mean from Si#1 to O#3, O#2, O#4, O#5, O#6 and O#7": {"r²SCAN": 1.874, "HSE06": 1.867, "PBEsol": 1.88, "RPBE": 1.876, "r²SCAN on a shifted 2×2×2 k-mesh": 1.874}}, "host_crystal": {"primitive_cell_Å": ["3.2906 3.2906 2.9854", "-3.2906 -3.2906 2.9854", "3.2906 -3.2906 -2.9854"], "supercell_matrices": {"180 sites": [[3, 1, 1], [-1, 0, 2], [-2, -3, -2]], "96 sites": [[-2, 0, 0], [0, 0, -2], [-2, -2, -2]]}}, "run_times": ["r²SCAN relaxation, force constants and local modes, in VASP, in the small cell (95 atoms): 8,810 s on 16 vCPUs (AMD EPYC).", "r²SCAN relaxation, force constants and local modes, in VASP, in the main cell (179 atoms): 18,523 s on 32 vCPUs (AMD EPYC).", "r²SCAN relaxation and displacements, in VASP, in the small cell (95 atoms): 3,493 s on 16 vCPUs (AMD EPYC).", "HSE06 relaxation and displacements, in VASP, in the small cell (95 atoms): 7,559 s on 32 vCPUs (AMD EPYC).", "PBEsol relaxation and displacements, in VASP, in the small cell (95 atoms): 1,322 s on 16 vCPUs (Intel Xeon).", "RPBE relaxation and displacements, in VASP, in the small cell (95 atoms): 1,847 s on 16 vCPUs (AMD EPYC).", "r²SCAN relaxation and displacements, in VASP, in the small cell, on a 2×2×2 k-mesh (95 atoms): 2,886 s on 32 vCPUs (AMD EPYC).", "r²SCAN single point at another spin, in VASP, in the small cell (95 atoms): 306 s on 16 vCPUs (AMD EPYC)."]}